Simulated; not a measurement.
{"material": "Pm-3m LaMg(110) on R-3c LaAlO₃(10-14)", "family": "metals on semiconductors and insulators", "design": {"substrate": "LaAlO3", "film": "LaMg", "fit": 1}, "method": "One abrupt interface between two stoichiometric slabs in vacuum, at 0 K, with the film strained to the substrate. Each crystal was relaxed beforehand in r²SCAN+rVV10 in VASP. The learned potential PET-MAD ranked its faces and endings, and with D3 chose the arrangement, and but for a ferromagnet set the film's thinning and inner displacements and each slab's far face, which DFT holds as they are. r²SCAN+rVV10 in our DFT code (PAW, 480 eV, dipole correction) relaxed up to 6 Å on each side of the interface, and the same atoms of each slab alone, for up to three pairs of endings. The values are those of the pair with the highest work of separation less what its two cuts cost in the potential. Band edges are those of the unstrained bulk crystals in HSE06, plus any spin–orbit shift from r²SCAN in VASP, lined up by the atoms' potentials in each slab's middle, and followed to the interface along any field there.", "check_against_measurements": {"summary": "The barriers were compared with published measurements on 249 pairs, whatever face was measured and with a pair's two barriers related by its measured gap, and were 0.45 eV off for electrons and 0.53 for holes (root mean square), with the largest misses on wide gaps. Their differences between two substrates under one metal beat predicting none, though for electrons only narrowly without the gaps of over 5 eV, but those between two metals on one substrate didn't: they were 0.44 eV off against 0.38, though 70% of those measured at 0.2 eV or more had the right sign. The works were compared with those of 62 pairs, mostly from liquid drops on ceramics or glass and then raised by 28% (the median by which the solid metals' calculated surface energies exceed their liquids' measured surface tensions), and were 0.76 J/m² too high on average, most of all on nitrides, SiC and diamond, and their differences were worse than predicting none (1.04 against 0.54 J/m²). The dipole is unchecked. Where two metals' barriers were calculated to differ by 0.65 eV or more, the measured difference was typically a third of that, so a ranking of metals is the calculation's, and may not hold in real contacts. The 25 electron barriers that were calculated at 0.6 eV or less, with 1.5 eV or more for holes, were 0.5 eV too low on average. About a fifth of the library was added after this comparison: most of its magnets, ordered alloys and semimetals, every crystal of over 24 atoms, and those with Pr, Nd or a noble gas. Eleven electron barriers with those metals, seven of them Cr's, were then 0.77 eV off, or 0.43 without Cr on BN, which was 2.2 eV too low. Three more were stopped unfinished.", "properties": {"electron barrier": {"bar": "missed, with an error in a change of substrate of 0.63 eV, against a bar of 0.40 and 1.31 for predicting no change", "least_change_taken_as_resolved": "0.65 eV"}, "hole barrier": {"bar": "missed, with an error in a change of substrate of 0.80 eV, against a bar of 0.40 and 1.71 for predicting no change", "least_change_taken_as_resolved": "0.8 eV"}}, "failed": {"a barrier's change between two metals on one substrate": "an error of 0.44 eV, against a bar of 0.40 and 0.38 for predicting no change", "work of separation": "an error in a change of 1.04 J/m², against a bar of 0.45 and 0.54 for predicting no change"}}, "warnings": ["Nothing tests whether the two crystals would react, or whether this interface could be grown. Other faces, endings or oxygen contents can give very different values."], "caution": "Some of these results are doubtful; see the notes after them.", "substrate": {"formula": "LaAlO3", "space_group": "R-3c", "lattice_lengths_A": [5.35, 5.35, 13.066], "face": "(10-14)", "cells_in_the_ending": 1, "outer_planes_before_relaxing": "O₂, La₂Al₂O₂ at 1.4 Å, O₄ at 2.7 Å", "hse06_gap_eV": 5.24, "spin_orbit_coupling_included": true, "bare_ionisation_energy_eV": 7.46, "bare_electron_affinity_eV": 2.22}, "film": {"formula": "LaMg", "space_group": "Pm-3m", "lattice_lengths_A": [3.963, 3.963, 3.963], "face": "(110)", "cells_in_the_ending": 1, "outer_planes_before_relaxing": "LaMg, LaMg at 2.8 Å", "bare_work_function_eV": 3.11}, "fit": "2 cells of LaMg(110) on 1 of LaAlO₃(10-14), with [1-10] along [1-210], in 40.4 Å² and 90 atoms; the film is strained by −4.6% and −4.7% in the plane and +2.8% along its normal", "values": {"electron_barrier_eV": 0.8, "hole_barrier_eV": 4.44, "work_of_separation_J_per_m2": 2.38, "shortest_distance_across_A": 2.09, "interface_dipole_eV": 0.09}, "standard_errors": {"work_of_separation_J_per_m2": 0.11, "electron_barrier_eV": 0.02, "hole_barrier_eV": 0.02, "interface_dipole_eV": 0.08, "shortest_distance_across_A": 0.02}, "definitions": {"electron_barrier_eV": "The substrate's conduction edge less the Fermi level.", "hole_barrier_eV": "The Fermi level less the substrate's valence edge.", "work_of_separation_J_per_m2": "The energy to part the interface into two relaxed slabs, with the film still strained.", "shortest_distance_across_A": "The shortest distance between an atom of the substrate and one of the film.", "interface_dipole_eV": "How far joining raises the film's levels against the substrate's, from where a common vacuum level puts them.", "standard_errors": "Rough allowances for tied endings, a field in a slab or charge in r²SCAN's bands. They aren't statistical, and leave out the method's own error."}, "search": ["the learned potential PET-MAD, with D3's dispersion, relaxed 30 placings of 3 pairs of endings, and has a work of separation of 2.50 J/m² for this one", "LaAlO₃ ends, before relaxing and in one cell of its face, in O₂, La₂Al₂O₂ at 1.4 Å, O₄ at 2.7 Å", "LaMg ends, before relaxing and in one cell of its face, in LaMg, LaMg at 2.8 Å"], "other_endings": ["in the same DFT with LaAlO₃ ending in another arrangement of the same planes, which ranks 0.05 J/m² behind: electron barrier 0.77 eV, hole barrier 4.47 eV, dipole −0.07 eV and work of separation 2.28 J/m²", "in the same DFT with LaAlO₃ ending in O₂, La₂Al₂O₂ at 1.3 Å, O₄ at 2.6 Å, which ranks 0.05 J/m² behind: electron barrier 0.76 eV, hole barrier 4.48 eV, dipole +0.05 eV and work of separation 2.17 J/m²", "another pair of endings ties with the first, in this ranking or in the potential's alone, so its values could have come first"], "bonding": "shortest distance across 2.09 Å (Mg–O, the film's atom first); contacts within 1.17 times their covalent radii and 0.7 Å of both atoms' shortest: Mg–O 4.9 per nm² at 2.09–2.10 Å, La–O 14.8 per nm² at 2.57–2.63 Å, La–Al 9.9 per nm² at 3.23–3.24 Å", "structure": {"cell_A": [[5.35, 0.0, 0.0], [0.0, 7.558, 0.0], [0.0, 0.0, 44.8]], "symbols": "O O La La Al Al O O O O O O La La Al Al O O O O O O La La Al Al O O O O O O La La Al Al O O O O O O La La Al Al O O O O O O La La Al Al O O O O O O La La Al Al O O O O La Mg La Mg La Mg La Mg La Mg La Mg La Mg La Mg La Mg La Mg", "substrate_atoms": 70, "positions_from_the_learned_potential_A": [[4.33, 3.74, 6.73], [4.32, 7.54, 6.78], [5.27, 5.64, 7.7], [5.29, 1.87, 7.73], [2.84, 3.74, 7.82], [2.82, 7.55, 7.84], [2.6, 5.64, 7.7], [2.48, 1.87, 7.64], [1.25, 7.49, 8.92], [3.93, 3.67, 9.25], [1.31, 3.79, 9.0], [3.87, 0.05, 9.32], [2.65, 1.88, 10.48], [2.65, 5.63, 10.44], [0.01, 7.54, 10.44], [5.34, 3.75, 10.44], [0.13, 1.86, 10.46], [5.26, 5.65, 10.42], [4.01, 3.67, 11.79], [1.43, 7.44, 11.68], [4.12, 0.06, 11.9], [1.33, 3.85, 11.78], [5.35, 5.65, 13.11], [5.35, 1.87, 13.11], [2.67, 3.76, 13.11], [2.67, 7.54, 13.11], [2.83, 5.65, 13.11], [2.52, 1.87, 13.11], [1.26, 7.43, 14.37], [4.09, 3.65, 14.37], [1.41, 3.87, 14.52], [3.94, 0.09, 14.52], [2.67, 1.88, 15.78], [2.67, 5.65, 15.78], [5.35, 7.54, 15.78], [5.35, 3.76, 15.78], [0.15, 1.88, 15.78], [5.2, 5.65, 15.78], [3.94, 3.66, 17.04], [1.41, 7.44, 17.04], [4.09, 0.1, 17.19], [1.26, 3.87, 17.19], [5.35, 5.66, 18.45], [5.35, 1.88, 18.45], [2.67, 3.77, 18.45], [2.67, 7.55, 18.45], [2.83, 5.66, 18.45], [2.52, 1.88, 18.45], [1.32, 7.48, 19.79], [4.06, 3.69, 19.75], [1.41, 3.85, 19.89], [3.96, 0.07, 19.85], [2.66, 1.89, 21.1], [2.67, 5.68, 21.1], [5.34, 7.55, 21.12], [5.34, 3.77, 21.12], [0.09, 1.88, 21.14], [5.28, 5.66, 21.14], [3.95, 3.73, 22.41], [1.31, 7.51, 22.52], [4.0, 0.03, 22.47], [1.25, 3.81, 22.59], [5.3, 5.67, 23.73], [5.31, 1.89, 23.73], [2.67, 3.77, 23.82], [2.67, 7.56, 23.82], [2.69, 5.66, 23.81], [2.62, 1.88, 23.82], [4.07, 3.76, 25.09], [4.05, 0.01, 25.13], [2.85, 5.67, 38.07], [0.18, 7.55, 37.78], [0.18, 5.66, 35.07], [2.85, 7.55, 35.28], [2.85, 5.67, 32.28], [0.18, 7.56, 32.28], [0.23, 5.67, 29.48], [2.91, 7.55, 29.33], [2.92, 5.66, 26.4], [0.29, 7.55, 26.58], [2.85, 1.89, 38.07], [0.18, 3.77, 37.78], [0.18, 1.88, 35.07], [2.85, 3.77, 35.28], [2.85, 1.89, 32.28], [0.18, 3.78, 32.28], [0.23, 1.89, 29.48], [2.91, 3.78, 29.33], [2.92, 1.88, 26.41], [0.28, 3.78, 26.59]], "relaxed_positions_A": [[4.33, 3.74, 6.73], [4.32, 7.54, 6.78], [5.27, 5.64, 7.7], [5.29, 1.87, 7.73], [2.84, 3.74, 7.82], [2.82, 7.55, 7.84], [2.6, 5.64, 7.7], [2.48, 1.87, 7.64], [1.25, 7.49, 8.92], [3.93, 3.67, 9.25], [1.31, 3.79, 9.0], [3.87, 0.05, 9.32], [2.65, 1.88, 10.48], [2.65, 5.63, 10.44], [0.01, 7.54, 10.44], [5.34, 3.75, 10.44], [0.13, 1.86, 10.46], [5.26, 5.65, 10.42], [4.01, 3.67, 11.79], [1.43, 7.44, 11.68], [4.12, 0.06, 11.9], [1.33, 3.85, 11.78], [5.35, 5.65, 13.11], [5.35, 1.87, 13.11], [2.67, 3.76, 13.11], [2.67, 7.54, 13.11], [2.83, 5.65, 13.11], [2.52, 1.87, 13.11], [1.26, 7.43, 14.37], [4.09, 3.65, 14.37], [1.41, 3.87, 14.52], [3.94, 0.09, 14.52], [2.67, 1.88, 15.78], [2.67, 5.65, 15.78], [5.35, 7.54, 15.78], [5.35, 3.76, 15.78], [0.15, 1.88, 15.78], [5.2, 5.65, 15.78], [3.94, 3.66, 17.04], [1.41, 7.44, 17.04], [4.09, 0.1, 17.19], [1.26, 3.87, 17.19], [5.35, 5.66, 18.45], [5.35, 1.88, 18.45], [2.67, 3.77, 18.45], [2.67, 7.55, 18.45], [2.83, 5.66, 18.45], [2.52, 1.88, 18.45], [1.29, 7.46, 19.75], [4.09, 3.68, 19.71], [1.42, 3.87, 19.87], [3.96, 0.09, 19.84], [2.67, 1.89, 21.12], [2.67, 5.67, 21.13], [5.34, 7.56, 21.12], [5.35, 3.78, 21.13], [0.12, 1.89, 21.11], [5.25, 5.67, 21.12], [3.93, 3.72, 22.37], [1.35, 7.51, 22.47], [4.02, 0.06, 22.47], [1.26, 3.82, 22.56], [5.38, 5.68, 23.81], [5.38, 1.89, 23.8], [2.71, 3.78, 23.77], [2.72, 7.56, 23.78], [2.71, 5.67, 23.79], [2.6, 1.89, 23.8], [4.06, 3.76, 25.08], [4.03, 0.02, 25.14], [2.85, 5.67, 38.16], [0.17, 7.56, 37.87], [0.17, 5.67, 35.16], [2.84, 7.55, 35.37], [2.85, 5.67, 32.37], [0.18, 7.56, 32.37], [0.25, 5.67, 29.48], [2.93, 7.56, 29.39], [2.82, 5.67, 26.4], [0.14, 7.56, 26.63], [2.85, 1.89, 38.16], [0.17, 3.78, 37.87], [0.17, 1.89, 35.16], [2.84, 3.77, 35.37], [2.85, 1.89, 32.37], [0.18, 3.78, 32.37], [0.25, 1.89, 29.49], [2.93, 3.78, 29.39], [2.81, 1.89, 26.4], [0.15, 3.78, 26.62]], "largest_force_eV_per_A": 0.058}, "notes_on_the_results": {"known_limit": "An outer plane is only partly filled on LaAlO₃(10-14) (which keeps O₂ of a plane of O₄). Such a face's bare levels may be far from a real surface's, and so may the line-up where the crystals hardly bond. Against measurements of liquid metals on crystals with a gap, this method's works of separation did worse than predicting no change. They are those of ideal, clean faces, and can be many times the measured ones, above all on diamond, SiC and nitrides. Where a line on other endings gives only their values, their warnings weren't printed. Such an ending may have a field, charge in its bands, next to no gap or rearranged atoms, as about half of those in a test of junctions did."}, "run_times": ["structure search with the learned potential PET-MAD and D3 (90 atoms): 263 s on 16 vCPUs (AMD EPYC).", "r²SCAN+rVV10 potentials and edges of a bulk crystal in our DFT code (10 atoms): 9 s on 16 vCPUs (Intel Xeon).", "HSE06 band edges of a bulk crystal in our DFT code (10 atoms): 6 s on 16 vCPUs (AMD EPYC).", "r²SCAN+rVV10 relaxation of a slab in our DFT code, 7 runs (20 to 90 atoms): 47 to 311 s each on 16 vCPUs (AMD EPYC, Intel Xeon).", "r²SCAN+rVV10 single point of a slab in our DFT code, 7 runs (20 to 90 atoms): 23 to 224 s each on 16 vCPUs (AMD EPYC, Intel Xeon)."]}